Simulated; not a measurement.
{"property": "local vibrational modes of a defect", "host": "β-Ga₂O₃", "formula": "Ga2O3", "defect": "Zr on a site of Ga paired with an interstitial H", "symbol": "Zr_Ga–H_i", "charge": "0", "space_group_of_the_host": "C2/m", "series": ["Local modes of an interstitial H paired with another defect, in β-Ga₂O₃", "Local modes of Zr_Ga–H_i in β-Ga₂O₃, by charge", "Local modes of Zr_Ga–H_i(0) across hosts"], "method": "Every value is calculated by DFT, and not measured, in the plane-wave PAW program VASP 6.6.1, and is in the meta-GGA r²SCAN unless it's under another method's name. The cell has 170 sites, on the lattice of r²SCAN in our DFT code, with one mean-value k-point, a cutoff of 500 eV and the PAW files Ga_d_GW, H_GW, O_GW_new and Zr_sv_GW. Each run began with a rough one in PBEsol. The form and spin that it starts from were the lowest at this charge in HSE06, in a search of many sites, shapes and spins in our DFT code, on an earlier build, in which this charge is stable for some Fermi levels. That leaves out states whose carrier spreads into the host's bands. Such a search misses a lower form in about 4% of cases. r²SCAN relaxed that start, and moved the light atom (H#1) by ±0.02 Å along three axes. The other force constants began as the perfect supercell's in r²SCAN, with guessed springs for new bonds. Those that a local mode needs were then calculated, by further moves along it, until at least 95% of it lay along calculated moves. That analysis is by our own code. To compare methods, r²SCAN, the screened hybrid HSE06 and the GGAs PBEsol and RPBE were each set to relax the defect in a cell of 80 sites with one k-point, and to move it there along the highest of those modes, up to three (only the highest of a degenerate set), allowing for a small change in their shape. All keep that one lattice. Each method's own would change its values. There is no dispersion term, spin–orbit coupling, temperature or zero-point expansion of the lattice.", "lab_check": "For modes of H, r²SCAN passed a check against 43 measured lines, mostly stretches, in Si, Ge, III–V and II–VI compounds and oxides. Taking the anharmonic fundamental where one is given, it was 3.3% off on average and 12% at worst, and its changes between defects in one host were 15% off, with the right sign in all 61 that were over 3%. Ten of those stretches have only a harmonic value, which was 5% too high on average. With the same anharmonic shifts, HSE06 was about 4% off (mostly too high), PBEsol 6% (mostly too low) and RPBE 3%. Over both H and heavier atoms, 45 isotope shifts were 4.6% off. Most of the measured lines were read in abstracts, reviews and tables, and no mode in a gap of the host's bands was among them.", "known_error": "Most defects' modes in such crystals differ by under 3% between this cell and a smaller one. But among those for which the smaller was given up, as here, they differed by up to 15%, and no cell larger than this one was tried. Harder PAW files at 950 eV changed 115 defects' modes by 0.5% on average and 7% at most. Moving every atom changed three defects' by at most 0.2%. A mode near a band's edge can count as local in one cell and not in another, and one can be missed if it's weakly localised, above all in a gap, or if it lies mostly on a displaced neighbour. Under 1,000 cm⁻¹ HSE06's values, which come from its forces, are now and then rough. ", "definitions": "A local mode here lies outside the perfect crystal's phonon bands (over 1% above their top, or in a gap and 2.5% clear of them), and has at least 30% of its kinetic energy on the light atoms and their neighbours. The defect's other atoms may have modes of their own, which are given apart, and only where they were calculated and lie over 2% above the bands. The point group is that of the atoms within about 3 Å of the defect, to 0.05 Å. Modes that it makes degenerate are given as one, at their mean, since the cell's shape and its k-points can split them, and can lower the point group too. Wavenumbers are harmonic unless they're called anharmonic, and are for each element's commonest isotope. Whether a mode shows in infrared absorption or Raman scattering isn't calculated. A light atom's force constants and own wavenumbers are with every other atom held, along its three principal axes, and aren't lines of a spectrum. Its quartiles are those of the wavenumbers among which its kinetic energy along that axis is shared once all atoms move. Inside the host's bands these are rough, since they rest mostly on the perfect crystal's force constants, and are no sharp lines. A small v is a vacancy.", "notes": ["A smaller cell, of 80 sites, was tried first and given up. A light atom's bond came out 1.2% off the search's."], "structure_in_r²SCAN": {"shape": "One H lies between the sites, with 2 Ga at 1.83 Å, 1 Zr at 2.04 Å and 3 O at 2.15 to 2.20 Å. One Zr lies 0.31 Å from a 6-fold site of Ga, with 1 H at 2.04 Å and 6 O at 2.04 to 2.29 Å. Those two atoms are 2.04 Å apart.", "point_group": "Cs", "atoms_Å": {"H#1": "0.000 0.000 0.000", "Ga#2": "-0.835 -1.451 -0.739", "Ga#3": "-0.837 1.454 -0.741", "Zr#4": "-0.638 0.001 1.935", "O#5": "-0.403 -1.828 1.055", "O#6": "-0.404 1.829 1.053", "O#7": "2.191 0.005 -0.157", "O#8": "-1.985 0.001 -1.053"}, "largest_force_left_eV/Å": 0.006}, "electrons_in_r²SCAN": {"net_spin_μB": 0, "least_gap_within_one_spin_at_the_k_point_eV": 2.83, "energies_of_other_net_spins_above_it_unrelaxed_with_80_sites_and_one_k_point_eV": {"2 μB": 3.56}}, "top_of_the_host's_phonon_bands_in_r²SCAN": "809 cm⁻¹, from the force constants of a perfect cell of 170 sites. Those lack the long-range field of the longest longitudinal optical waves, which may lie higher, or in a gap. Without that field a gap among the optical bands can also close, and a mode in it then isn't listed.", "local_modes": [{"r²SCAN_wavenumber_cm⁻¹": 1514, "degeneracy": 1, "lies": "87% above the host's phonon bands", "shares_of_its_kinetic_energy": {"H#1": 0.95, "O#5": 0.02, "O#6": 0.02}, "moves_for_a_longest_of_1": {"H#1": "-0.01 -1.00 -0.01"}, "changes_of_bonds_with_those_moves": {"H#1–Ga#2": -0.8, "H#1–Ga#3": 0.79, "H#1–O#5": -0.89, "H#1–O#6": 0.89}, "isotopes_in_r²SCAN": [{"change": "D in place of H at H#1", "wavenumber_cm⁻¹": 1101, "shift_cm⁻¹": -413.5, "ratio_of_H's_to_D's": 1.376}], "by_method_with_80_sites_and_one_k_point_cm⁻¹": {"r²SCAN": 1528, "HSE06": 1511, "PBEsol": 1444, "RPBE": 1513}, "methods'_range_as_%_of_their_mean": 5.6}, {"r²SCAN_wavenumber_cm⁻¹": 1304, "degeneracy": 1, "lies": "61% above the host's phonon bands", "shares_of_its_kinetic_energy": {"H#1": 0.93, "O#8": 0.05}, "moves_for_a_longest_of_1": {"H#1": "0.64 -0.01 0.77", "O#8": "-0.05 0.00 -0.02"}, "changes_of_bonds_with_those_moves": {"H#1–Ga#2": 0.6, "H#1–Ga#3": 0.61, "H#1–Zr#4": -0.54, "H#1–O#5": -0.28, "H#1–O#6": -0.26, "H#1–O#7": -0.59, "H#1–O#8": 0.98}, "isotopes_in_r²SCAN": [{"change": "D in place of H at H#1", "wavenumber_cm⁻¹": 965, "shift_cm⁻¹": -338.9, "ratio_of_H's_to_D's": 1.351}, {"change": "¹⁸O in place of ¹⁶O at O#8", "wavenumber_cm⁻¹": 1300, "shift_cm⁻¹": -3.3}], "by_method_with_80_sites_and_one_k_point_cm⁻¹": {"r²SCAN": 1310, "HSE06": 1283, "PBEsol": 1241, "RPBE": 1313}, "methods'_range_as_%_of_their_mean": 5.6}, {"r²SCAN_wavenumber_cm⁻¹": 1160, "degeneracy": 1, "lies": "43% above the host's phonon bands", "shares_of_its_kinetic_energy": {"H#1": 0.95}, "moves_for_a_longest_of_1": {"H#1": "-0.78 0.00 0.62"}, "changes_of_bonds_with_those_moves": {"H#1–Ga#2": -0.11, "H#1–Ga#3": -0.11, "H#1–Zr#4": -0.84, "H#1–O#5": -0.47, "H#1–O#6": -0.47, "H#1–O#7": 0.84, "H#1–O#8": -0.41}, "isotopes_in_r²SCAN": [{"change": "D in place of H at H#1", "wavenumber_cm⁻¹": 847, "shift_cm⁻¹": -312.4, "ratio_of_H's_to_D's": 1.369}], "by_method_with_80_sites_and_one_k_point_cm⁻¹": {"r²SCAN": 1159, "HSE06": 1169, "PBEsol": 1110, "RPBE": 1135}, "methods'_range_as_%_of_their_mean": 5.2}], "light_atoms_in_r²SCAN": [{"atom": "H#1", "neighbours_Å": {"Ga#2": 1.83, "Ga#3": 1.833, "Zr#4": 2.037, "O#5": 2.149, "O#6": 2.149, "O#7": 2.196, "O#8": 2.247}, "principal_axes": [{"axis": "-0.01 -1.00 -0.01", "force_constant_eV/Å²": 8.17, "own_wavenumber_cm⁻¹": 1484, "quartiles_cm⁻¹": [1510, 1510, 1510]}, {"axis": "0.68 -0.01 0.73", "force_constant_eV/Å²": 5.96, "own_wavenumber_cm⁻¹": 1268, "quartiles_cm⁻¹": [1300, 1300, 1300]}, {"axis": "0.73 0.00 -0.68", "force_constant_eV/Å²": 4.79, "own_wavenumber_cm⁻¹": 1137, "quartiles_cm⁻¹": [1160, 1160, 1160]}], "harmonic_zero_point_energy_saved_by_D_meV": 70}], "bonds_by_method_with_80_sites_and_one_k_point_Å": {"mean from H#1 to Ga#2 and Ga#3": {"r²SCAN": 1.827, "HSE06": 1.851, "PBEsol": 1.847, "RPBE": 1.826}}, "host_crystal": {"primitive_cell_Å": ["0.0000 3.0398 0.0000", "-1.3888 0.0000 5.6410", "6.1283 -1.5199 0.0022"], "supercell_matrices": {"170 sites": [[-2, -2, -1], [-4, 1, 0], [1, -1, -2]], "80 sites": [[-1, 1, -1], [2, 0, -1], [-3, -1, -1]]}}, "run_times": ["r²SCAN relaxation, force constants and local modes, in VASP, in the small cell (81 atoms): 1,580 s on 16 vCPUs (AMD EPYC).", "r²SCAN relaxation, force constants and local modes, in VASP, in the main cell (171 atoms): 4,781 s on 32 vCPUs (AMD EPYC).", "r²SCAN relaxation and displacements, in VASP, in the small cell (81 atoms): 8,318 s on 16 vCPUs (Intel Xeon).", "HSE06 relaxation and displacements, in VASP, in the small cell (81 atoms): 3,892 s on 32 vCPUs (AMD EPYC).", "PBEsol relaxation and displacements, in VASP, in the small cell (81 atoms): 540 s on 16 vCPUs (Intel Xeon).", "RPBE relaxation and displacements, in VASP, in the small cell (81 atoms): 887 s on 16 vCPUs (AMD EPYC).", "r²SCAN single point at another spin, in VASP, in the small cell (81 atoms): 284 s on 16 vCPUs (AMD EPYC)."]}